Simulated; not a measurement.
{"series": "Wet etching by F⁻, with 6 further water molecules: MO₂(OH)–OMO₂OH", "what_changes": "the element M", "about": "These values are gathered from the members' own records, and the series may have further members that aren't given here. A pair of members is compared in the methods that have both. The methods disagree on it if two put it in opposite orders, each by more than any stated margin, and it's otherwise too close to tell if one is within that margin. Signs are counted likewise. A percentage is null where the mean size is within the margin. Agreement between methods doesn't show that they're right.", "quantities": [{"quantity": "the free-energy barrier at 25 °C, in kJ/mol, as the largest rise from the separate reactants, their complex or an intermediate", "methods_and_checks": ["Each cluster is a free molecule, whose name gives the bond that breaks after a dash, or as atoms 1 and 2 of its SMILES, and one step's rate isn't a film's etch rate. The functionals' values are def2-TZVPD single points by PySCF 2.15.1, in SMD water unless another continuum is named, on B3LYP-D4's structures, which a learned potential proposed, and with B3LYP-D4's vibrations. Any CCSD(T) is Psi4 1.11's DLPNO, with MP2's correction to the basis limit and ωB97M-V's solvation. The separate reactants are the cluster alone, and the etchant with its waters, each at 1 mol/L but for water, which is pure. Every method's barrier is along the path whose top is the lowest found by ωB97M-V, though it may start from a minimum beside that path, and every method's highest free energy is on that same path, which needn't be the lowest by the other methods. These calculations missed their check against measurements. ωB97M-V's barriers are 13 kJ/mol (17%) off on average for molecules in water, and order 49 of 53 clearly different pairs rightly, but its differences are about as far off as the measured ones are large. Against films' etch rates it's 27 kJ/mol (30%) off for Si, Ge and their compounds, and 44 (54%) too low for metals' oxides. It orders only 24 of 35 clear pairs of films rightly, and wrongly makes nitride faster than silica in dilute HF, and Ge slower than Si in H₂O₂.", "A metal starts with at most four neighbours here, fewer than it has in many solids, and so may react far more easily than its film. Its levels include its uptake of water, which is taken to be fast, so they aren't like for like with a nonmetal's. It can take up only the case's own few waters, which it shares with any second metal, so it may still have too few."], "members": [{"member": "MoO₂(OH)–OMoO₂OH", "note": "Binding first. Its record lists a doubt.", "ωB97M-V": 43.0, "PBE0-D3(BJ)": 30.4, "r²SCAN-D4": 30.7, "LC-ωPBE-D3(BJ)": 37.5, "ωB97M-V in C-PCM": 58.3}, {"member": "WO₂(OH)–OWO₂OH", "note": "Binding first.", "ωB97M-V": 46.0, "PBE0-D3(BJ)": 40.0, "r²SCAN-D4": 43.5, "LC-ωPBE-D3(BJ)": 42.4, "ωB97M-V in C-PCM": 42.1}], "agreement": {"margin": 4.0, "all methods": {"on_each_member's_sign": {"agree": 2, "disagree": 0}, "on_each_pair's_order": {"agree": 0, "disagree": 1}}, "PBE0-D3(BJ) against ωB97M-V": {"on_each_member's_sign": {"agree": 2, "disagree": 0}, "on_each_pair's_order": {"agree": 0, "disagree": 0, "too_close_to_tell": 1}, "mean_difference": -9.3, "mean_absolute_difference_as_percent_of_the_mean_size": 20.9, "mean_absolute_difference_in_changes_between_members_as_percent_of_their_mean_size": null}, "r²SCAN-D4 against ωB97M-V": {"on_each_member's_sign": {"agree": 2, "disagree": 0}, "on_each_pair's_order": {"agree": 0, "disagree": 0, "too_close_to_tell": 1}, "mean_difference": -7.4, "mean_absolute_difference_as_percent_of_the_mean_size": 16.6, "mean_absolute_difference_in_changes_between_members_as_percent_of_their_mean_size": null}, "LC-ωPBE-D3(BJ) against ωB97M-V": {"on_each_member's_sign": {"agree": 2, "disagree": 0}, "on_each_pair's_order": {"agree": 0, "disagree": 0, "too_close_to_tell": 1}, "mean_difference": -4.55, "mean_absolute_difference_as_percent_of_the_mean_size": 10.2, "mean_absolute_difference_in_changes_between_members_as_percent_of_their_mean_size": null}, "ωB97M-V in C-PCM against ωB97M-V": {"on_each_member's_sign": {"agree": 2, "disagree": 0}, "on_each_pair's_order": {"agree": 0, "disagree": 0, "too_close_to_tell": 1}, "mean_difference": 5.7, "mean_absolute_difference_as_percent_of_the_mean_size": 21.6, "mean_absolute_difference_in_changes_between_members_as_percent_of_their_mean_size": null}}}, {"quantity": "the path's highest free energy above the separate reactants at 25 °C, in kJ/mol", "methods_and_checks": ["Each cluster is a free molecule, whose name gives the bond that breaks after a dash, or as atoms 1 and 2 of its SMILES, and one step's rate isn't a film's etch rate. The functionals' values are def2-TZVPD single points by PySCF 2.15.1, in SMD water unless another continuum is named, on B3LYP-D4's structures, which a learned potential proposed, and with B3LYP-D4's vibrations. Any CCSD(T) is Psi4 1.11's DLPNO, with MP2's correction to the basis limit and ωB97M-V's solvation. The separate reactants are the cluster alone, and the etchant with its waters, each at 1 mol/L but for water, which is pure. Every method's barrier is along the path whose top is the lowest found by ωB97M-V, though it may start from a minimum beside that path, and every method's highest free energy is on that same path, which needn't be the lowest by the other methods. These calculations missed their check against measurements. ωB97M-V's barriers are 13 kJ/mol (17%) off on average for molecules in water, and order 49 of 53 clearly different pairs rightly, but its differences are about as far off as the measured ones are large. Against films' etch rates it's 27 kJ/mol (30%) off for Si, Ge and their compounds, and 44 (54%) too low for metals' oxides. It orders only 24 of 35 clear pairs of films rightly, and wrongly makes nitride faster than silica in dilute HF, and Ge slower than Si in H₂O₂.", "A metal starts with at most four neighbours here, fewer than it has in many solids, and so may react far more easily than its film. Its levels include its uptake of water, which is taken to be fast, so they aren't like for like with a nonmetal's. It can take up only the case's own few waters, which it shares with any second metal, so it may still have too few."], "members": [{"member": "MoO₂(OH)–OMoO₂OH", "ωB97M-V": 1.6, "PBE0-D3(BJ)": -16.9, "r²SCAN-D4": -25.8, "LC-ωPBE-D3(BJ)": 2.0, "ωB97M-V in C-PCM": -29.4}, {"member": "WO₂(OH)–OWO₂OH", "ωB97M-V": -36.3, "PBE0-D3(BJ)": -28.8, "r²SCAN-D4": -50.0, "LC-ωPBE-D3(BJ)": -37.6, "ωB97M-V in C-PCM": -93.3}], "agreement": {"margin": 4.0, "all methods": {"on_each_member's_sign": {"agree": 1, "disagree": 0, "too_close_to_tell": 1}, "on_each_pair's_order": {"agree": 1, "disagree": 0}}, "PBE0-D3(BJ) against ωB97M-V": {"on_each_member's_sign": {"agree": 1, "disagree": 0, "too_close_to_tell": 1}, "on_each_pair's_order": {"agree": 1, "disagree": 0}, "mean_difference": -5.5, "mean_absolute_difference_as_percent_of_the_mean_size": 68.6, "mean_absolute_difference_in_changes_between_members_as_percent_of_their_mean_size": 68.6}, "r²SCAN-D4 against ωB97M-V": {"on_each_member's_sign": {"agree": 1, "disagree": 0, "too_close_to_tell": 1}, "on_each_pair's_order": {"agree": 1, "disagree": 0}, "mean_difference": -20.6, "mean_absolute_difference_as_percent_of_the_mean_size": 108.4, "mean_absolute_difference_in_changes_between_members_as_percent_of_their_mean_size": 36.1}, "LC-ωPBE-D3(BJ) against ωB97M-V": {"on_each_member's_sign": {"agree": 1, "disagree": 0, "too_close_to_tell": 1}, "on_each_pair's_order": {"agree": 1, "disagree": 0}, "mean_difference": -0.45, "mean_absolute_difference_as_percent_of_the_mean_size": 4.5, "mean_absolute_difference_in_changes_between_members_as_percent_of_their_mean_size": 4.5}, "ωB97M-V in C-PCM against ωB97M-V": {"on_each_member's_sign": {"agree": 1, "disagree": 0, "too_close_to_tell": 1}, "on_each_pair's_order": {"agree": 1, "disagree": 0}, "mean_difference": -44.0, "mean_absolute_difference_as_percent_of_the_mean_size": 232.2, "mean_absolute_difference_in_changes_between_members_as_percent_of_their_mean_size": 68.6}}}]}